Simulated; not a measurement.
{"formula": "La5Sn3P", "space_group": "P6_3/mcm", "property": "plasma frequency and Fermi velocity", "method": {"name": "r²SCAN", "program": "The DFT code and BoltzTraP2 26.3.1", "known_error": "In our tests on 28 metals, its plasma frequencies missed the measured ones by 13% in the median and were mostly too high, most of all in the magnets Fe and FeSn, at 1.7 and 2.6 times the measured."}, "notes": ["BoltzTraP2 interpolated the bands from 240 irreducible k-points. The sums over the Fermi surface are at 300 K, without spin–orbit coupling. The plasma frequency is Drude's, unscreened. All electrons are taken to have one mean free path λ, which isn't calculated. Correlations that make electrons heavier are left out."], "caution": "Some of these results are doubtful; see the notes after them.", "values": {"plasma_frequency_eV": 0.54, "rms_fermi_velocity_1e5_m_per_s": 1.93, "resistivity_times_mean_free_path_1e-16_ohm_m2": 348, "lowest_plasma_frequency_eV": 0.5, "highest_plasma_frequency_eV": 0.62, "resistivity_times_mean_free_path_along_best_axis_1e-16_ohm_m2": 287, "resistivity_times_mean_free_path_along_worst_axis_1e-16_ohm_m2": 389}, "structure": {"cell": {"a": 9.583, "c": 7.318}, "sites": [["La", "4d", "1/3", "2/3", 0], ["La", "6g", 0.2385, 0, 0.25], ["Sn", "6g", 0.5977, 0, 0.25], ["P", "2b", 0, 0, 0]], "relaxed_in": "r²SCAN", "starting_structure": "a guess, made by putting other elements into another crystal's structure, and relaxing or resizing it with learned potentials"}, "ground_state": {"method": "r²SCAN", "program": "dft", "energy_above_hull_meV_per_atom": 5, "magnetic_order": "none"}, "notes_on_the_results": {"notes": ["The plasma frequency is 0.50 eV in the ab plane and 0.62 along c, with a root mean square of 0.54. On their own k-mesh, these sums have 0.096 states per eV and atom at the Fermi level.", "The resistivity times λ is 389 × 10⁻¹⁶ Ω m² in the ab plane and 287 along c, with a harmonic mean of 348.", "In this method it has few carriers, whose number rests on a slight overlap of the bands, so these figures are only rough.", "The remaining notes are on the crystal's structure and ground state.", "The ground state's bands, in r²SCAN, touch or overlap only slightly, and that functional can close a real gap."]}, "run_times": {"this_property": ["r²SCAN single point with band energies, 7 runs (18 atoms, 96 k-points): from 22 s (bands at 20 k-points) to 65 s (bands at 320 k-points) on 16 vCPUs (AMD EPYC), summing to 4.7 min.", "BoltzTraP2, band interpolation and Boltzmann transport, 4 runs (18 atoms, 11 bands): from 4 s (40 irreducible k-points) to 5 s (20 irreducible k-points) on 4 vCPUs (AMD EPYC), summing to 17 s.", "Together these used 76 vCPU-minutes."]}}